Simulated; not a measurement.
{"material": "amorphous Ge₁₂Ga₈Te₈₀", "family": "chalcogenide glasses", "design": {"Ge": 12, "As": 0, "Sb": 0, "Si": 0, "Ga": 8, "chalcogens": {"Te": 100}}, "nominal_atomic_percent": {"Ge": 12, "Ga": 8, "Te": 80.0}, "method": "One small cell of this glass, which a learned potential quenched from the melt. r²SCAN-D3 in the DFT code relaxed the atoms without spin, in a cell whose volume the potential had set, and HSE06 was run on the result. A gap lies between a cell's highest filled and lowest empty levels at Γ. The gap without tail states leaves about four orbitals per hundred atoms out of each band. The formation energy is from the elements' crystals, with no correction. The quench is many orders of magnitude faster than any real melt's, and the glass has no hydrogen or pores, so a deposited film may be denser or lighter. This composition may crystallise or unmix when it is really melted. In tests r²SCAN-D3 lowered the potential's resting cells by 20 to 75 meV/atom, so the potential's structures are approximate.", "check_against_measurements": "None of these values has been checked against measurements.", "atoms_in_the_cell": {"Ga": 6, "Ge": 10, "Te": 63}, "shows_crystalline_order": false, "formation_energy_ev_per_atom": 0.01, "r2scan_gap_ev": 0.34, "r2scan_gap_without_tail_states_ev": 0.959, "hse06_gap_ev": 0.585, "hse06_gap_without_tail_states_ev": 1.288, "relaxation": {"converged": true, "steps": 19, "energy_change_ev": -3.396, "largest_force_left_ev_per_angstrom": 0.046}, "structure_from_the_learned_potential": {"cubic_cell_side_angstrom": 14.109, "positions_angstrom": {"Ga": [[9.818, 1.364, 4.398], [7.33, 0.539, 13.764], [13.471, 13.319, 12.047], [10.029, 8.23, 6.545], [10.674, 1.266, 0.385], [13.821, 3.897, 11.16]], "Ge": [[6.203, 2.476, 2.997], [13.331, 1.644, 3.386], [4.572, 5.015, 4.476], [7.172, 6.968, 1.987], [12.094, 8.755, 7.882], [9.552, 11.364, 8.652], [10.282, 0.398, 10.87], [4.716, 9.336, 0.146], [3.415, 3.451, 10.53], [13.01, 13.28, 3.58]], "Te": [[3.012, 12.85, 9.229], [13.622, 2.14, 5.934], [12.034, 4.942, 5.511], [5.822, 8.142, 6.254], [6.906, 2.403, 6.864], [10.533, 7.001, 4.307], [12.115, 5.175, 12.722], [11.876, 7.538, 10.185], [2.533, 7.495, 11.218], [0.741, 11.962, 4.923], [9.13, 13.406, 1.152], [8.585, 10.402, 6.414], [0.067, 0.197, 9.72], [4.194, 5.976, 6.865], [1.789, 3.113, 12.503], [1.215, 11.512, 12.532], [7.443, 0.333, 3.855], [0.495, 5.216, 9.008], [5.135, 12.242, 5.782], [2.923, 10.379, 1.733], [11.012, 2.873, 2.51], [8.433, 6.598, 7.888], [12.178, 2.122, 9.818], [1.522, 2.526, 2.387], [6.163, 12.716, 12.344], [10.362, 8.928, 0.035], [5.619, 12.176, 8.528], [10.907, 13.196, 5.047], [2.065, 0.058, 1.205], [9.109, 2.196, 12.507], [9.24, 6.457, 0.498], [1.55, 0.158, 6.165], [7.181, 4.976, 3.795], [0.234, 8.405, 4.47], [3.68, 9.905, 5.762], [0.721, 8.011, 0.745], [10.441, 5.319, 9.342], [0.489, 8.4, 7.194], [8.74, 10.157, 10.851], [7.005, 10.501, 0.584], [12.762, 11.865, 1.426], [11.289, 9.782, 2.516], [0.597, 5.618, 4.321], [5.041, 6.679, 0.418], [2.266, 3.271, 8.185], [8.823, 13.871, 8.805], [11.075, 12.283, 12.046], [9.615, 3.029, 6.417], [3.133, 6.299, 2.73], [7.165, 9.322, 3.116], [4.01, 2.443, 4.523], [4.268, 9.734, 11.611], [13.209, 1.069, 13.876], [6.61, 8.53, 10.204], [5.577, 2.292, 0.495], [7.008, 3.663, 9.343], [3.469, 13.713, 11.88], [4.615, 5.773, 10.665], [13.378, 5.565, 1.014], [13.628, 9.285, 12.688], [12.152, 11.284, 8.44], [4.179, 12.812, 2.433], [5.383, 1.753, 10.631]]}}, "structure_relaxed_by_dft": {"cubic_cell_side_angstrom": 14.109, "positions_angstrom": {"Ga": [[10.02, 1.523, 4.608], [7.367, 0.437, 13.584], [13.555, 13.392, 12.068], [10.079, 8.436, 6.776], [10.669, 1.139, 0.491], [13.878, 4.028, 11.438]], "Ge": [[6.003, 2.587, 2.66], [13.456, 1.538, 3.344], [4.12, 5.056, 4.436], [7.021, 6.79, 1.934], [12.152, 8.804, 8.119], [9.724, 11.601, 8.749], [10.457, 0.647, 10.824], [4.687, 9.151, 0.116], [3.53, 3.655, 10.443], [12.904, 13.17, 3.473]], "Te": [[3.094, 12.306, 9.524], [13.606, 1.988, 5.936], [11.563, 5.085, 5.991], [5.892, 7.788, 6.06], [6.15, 2.2, 6.162], [10.119, 7.002, 4.587], [11.876, 4.703, 12.946], [12.121, 7.386, 10.385], [2.653, 7.661, 10.686], [0.841, 12.166, 4.717], [8.875, 13.515, 1.369], [8.618, 10.593, 6.637], [0.328, 0.279, 9.83], [4.161, 5.763, 7.029], [2.026, 3.376, 12.545], [1.326, 11.641, 12.616], [7.465, 0.755, 3.956], [0.203, 5.478, 9.275], [4.761, 12.195, 5.763], [3.068, 10.006, 1.981], [11.203, 2.836, 2.608], [8.443, 6.861, 8.277], [12.426, 2.2, 9.856], [1.566, 2.347, 2.176], [6.429, 12.668, 11.976], [10.376, 8.791, 0.303], [5.612, 12.665, 8.341], [10.74, 13.126, 4.886], [1.698, 13.835, 0.904], [9.166, 2.171, 12.549], [9.25, 6.349, 0.628], [1.629, 0.269, 6.241], [6.801, 4.989, 3.883], [0.141, 8.675, 4.77], [3.799, 9.639, 5.933], [0.855, 7.177, 13.44], [9.806, 5.569, 10.36], [0.586, 8.6, 7.479], [8.991, 10.313, 10.943], [6.997, 10.267, 0.527], [13.022, 11.447, 1.489], [11.75, 9.28, 2.727], [0.434, 5.919, 4.267], [5.021, 6.551, 0.262], [2.166, 3.461, 8.235], [8.984, 0.026, 8.767], [11.044, 12.566, 12.084], [9.772, 3.122, 6.667], [2.663, 6.148, 2.511], [7.105, 9.111, 3.047], [3.885, 2.227, 4.347], [4.294, 9.685, 11.676], [13.18, 1.192, 13.834], [6.967, 8.627, 10.01], [5.586, 2.306, 0.079], [7.264, 3.867, 9.495], [3.783, 13.697, 11.83], [4.978, 5.883, 10.263], [13.219, 5.79, 1.032], [13.641, 9.404, 12.398], [12.303, 11.339, 8.565], [4.085, 12.565, 1.77], [5.534, 1.941, 10.589]]}}, "run_times": ["a learned potential's quench at 0.5 K/ps in LAMMPS, 4 melts to a run, 4 runs (400 atoms): 3,807 to 5,488 s each on 4 vCPUs (AMD EPYC, Intel Xeon).", "a learned potential's quench of 6 small cells in LAMMPS (80 atoms): 242 s on 4 vCPUs (AMD EPYC).", "r²SCAN-D3 relaxation, 6 runs (77 to 82 atoms): 330 to 809 s each on 16 vCPUs (AMD EPYC, Intel Xeon).", "r²SCAN-D3 single point, 6 runs (77 to 82 atoms): 9 to 23 s each on 16 vCPUs (AMD EPYC, Intel Xeon).", "HSE06 single point, 6 runs (77 to 82 atoms): 29 to 111 s each on 16 vCPUs (AMD EPYC, Intel Xeon)."]}